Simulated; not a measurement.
{"property": "local vibrational modes of a defect", "host": "In₀.₅Ga₀.₅As, with In and Ga in alternate (001) planes (the real alloy is mostly random)", "formula": "InGaAs2", "defect": "Sn on a site of In paired with an interstitial H", "symbol": "Sn_In–H_i", "charge": "0", "space_group_of_the_host": "P-4m2", "series": ["Local modes of an interstitial H paired with another defect, in In₀.₅Ga₀.₅As, with In and Ga in alternate (001) planes (the real alloy is mostly random)", "Local modes of Sn_In–H_i in In₀.₅Ga₀.₅As, with In and Ga in alternate (001) planes (the real alloy is mostly random), by charge", "Local modes of Sn_In–H_i(0) across hosts"], "method": "Every value is calculated by DFT, and not measured, in the plane-wave PAW program VASP 6.6.1, and is in the meta-GGA r²SCAN unless it's under another method's name. The cell has 64 sites, on the lattice of r²SCAN in our DFT code, with a shifted 2×2×2 k-mesh, a cutoff of 500 eV and the PAW files As_GW, Ga_d_GW, H_GW, In_d and Sn_d. Each run began with a rough one in PBEsol. The form and spin that it starts from were the lowest at this charge in HSE06, in a search of many sites, shapes and spins in our DFT code, on an earlier build, in which this charge is stable for some Fermi levels. That leaves out states whose carrier spreads into the host's bands. Such a search misses a lower form in about 4% of cases. r²SCAN relaxed that start, and moved the light atom (H#1) by ±0.02 Å along three axes. The other force constants began as the perfect supercell's in r²SCAN, with guessed springs for new bonds. Those that a local mode needs were then calculated, by further moves along it, until at least 95% of it lay along calculated moves. That analysis is by our own code. To compare methods, r²SCAN, the screened hybrid HSE06 and the GGAs PBEsol and RPBE were each set to relax the defect in a cell of 64 sites with one k-point, and to move it there along the highest of those modes, up to three (only the highest of a degenerate set), allowing for a small change in their shape. All keep that one lattice. Each method's own would change its values. A stretch's anharmonic levels solve Schrödinger's equation on r²SCAN's curve along that mode alone. That leaves out its coupling to bends, rotation and the neighbours' own motion, which matters most for H between two atoms or in a strong hydrogen bond. There is no dispersion term, spin–orbit coupling, temperature or zero-point expansion of the lattice.", "lab_check": "For modes of H, r²SCAN passed a check against 43 measured lines, mostly stretches, in Si, Ge, III–V and II–VI compounds and oxides. Taking the anharmonic fundamental where one is given, it was 3.3% off on average and 12% at worst, and its changes between defects in one host were 15% off, with the right sign in all 61 that were over 3%. Ten of those stretches have only a harmonic value, which was 5% too high on average. With the same anharmonic shifts, HSE06 was about 4% off (mostly too high), PBEsol 6% (mostly too low) and RPBE 3%. Over both H and heavier atoms, 45 isotope shifts were 4.6% off. Most of the measured lines were read in abstracts, reviews and tables, and no mode in a gap of the host's bands was among them.", "known_error": "No larger cell was tried in this host. In silicon, a cell of this size with this k-mesh mostly gave wavenumbers up to 3% lower than one of 216 sites, and another structure for H beside Pt or Ag. Harder PAW files at 950 eV changed 115 defects' modes by 0.5% on average and 7% at most. Moving every atom changed three defects' by at most 0.2%. A mode near a band's edge can count as local in one cell and not in another, and one can be missed if it's weakly localised, above all in a gap, or if it lies mostly on a displaced neighbour. Under 1,000 cm⁻¹ HSE06's values, which come from its forces, are now and then rough. ", "definitions": "A local mode here lies outside the perfect crystal's phonon bands (over 1% above their top, or in a gap and 2.5% clear of them), and has at least 30% of its kinetic energy on the light atoms and their neighbours. The defect's other atoms may have modes of their own, which are given apart, and only where they were calculated and lie over 2% above the bands. The point group is that of the atoms within about 3 Å of the defect, to 0.05 Å. Modes that it makes degenerate are given as one, at their mean, since the cell's shape and its k-points can split them, and can lower the point group too. Wavenumbers are harmonic unless they're called anharmonic, and are for each element's commonest isotope. Whether a mode shows in infrared absorption or Raman scattering isn't calculated. A light atom's force constants and own wavenumbers are with every other atom held, along its three principal axes, and aren't lines of a spectrum. Its quartiles are those of the wavenumbers among which its kinetic energy along that axis is shared once all atoms move. Inside the host's bands these are rough, since they rest mostly on the perfect crystal's force constants, and are no sharp lines. A small v is a vacancy.", "notes": ["The perfect host's force constants were partly calculated with the PAW file In_d_GW in place of In_d.", "In the search this charge was stable over less than 0.15 eV of Fermi levels in HSE06, so it may not occur in equilibrium."], "structure_in_r²SCAN": {"shape": "One H lies between the sites, with 1 Sn at 1.83 Å, 1 In at 2.46 Å and 2 Ga at 2.69 Å. One Sn lies 0.53 Å from a 4-fold site of In, with 1 H at 1.83 Å and 4 As at 2.61 to 2.89 Å. Those two atoms are 1.83 Å apart.", "point_group": "Cs", "atoms_Å": {"H#1": "0.000 0.000 0.000", "Sn#2": "0.000 1.553 0.968"}, "largest_force_left_eV/Å": 0.005}, "electrons_in_r²SCAN": {"net_spin_μB": 0, "least_gap_within_one_spin_at_the_k_point_eV": 1.34, "energies_of_other_net_spins_above_it_unrelaxed_with_64_sites_and_one_k_point_eV": {"2 μB": 1.41}}, "top_of_the_host's_phonon_bands_in_r²SCAN": "267 cm⁻¹, from the force constants of a perfect cell of 216 sites. Those lack the long-range field of the longest longitudinal optical waves, which may lie higher, or in a gap. Without that field a gap among the optical bands can also close, and a mode in it then isn't listed.", "local_modes": [{"r²SCAN_wavenumber_cm⁻¹": 1436, "degeneracy": 1, "lies": "437% above the host's phonon bands", "motion": "It mainly stretches Sn#2–H#1.", "shares_of_its_kinetic_energy": {"H#1": 0.99}, "moves_for_a_longest_of_1": {"H#1": "0.00 -0.85 -0.52"}, "changes_of_bonds_with_those_moves": {"H#1–Sn#2": 1.01}, "direction_of_H#1's_move": "59° from the c axis", "isotopes_in_r²SCAN": [{"change": "D in place of H at H#1", "wavenumber_cm⁻¹": 1018, "shift_cm⁻¹": -417.3, "ratio_of_H's_to_D's": 1.41}], "anharmonic_in_r²SCAN": {"fundamental_cm⁻¹": 1389, "change_from_the_harmonic_%": -3.2, "first_overtone_cm⁻¹": 2733, "fundamental_with_D_cm⁻¹": 995, "ratio_of_H's_to_D's": 1.396, "change_in_Sn#2–H#1_in_Å_and_energy_in_eV": ["-0.390 1.087", "-0.195 0.196", "0.000 0.000", "0.195 0.112", "0.390 0.356", "0.585 0.656"], "notes": ["Of the terms that are left out, the neighbours' giving way to its mean pull would by itself lower it by roughly 2%."]}, "by_method_with_64_sites_and_one_k_point_cm⁻¹": {"r²SCAN": 1462, "HSE06": 1447, "PBEsol": 1374, "RPBE": 1402}, "methods'_range_as_%_of_their_mean": 6.2}, {"r²SCAN_wavenumber_cm⁻¹": 748, "degeneracy": 1, "lies": "180% above the host's phonon bands", "motion": "H#1 moves across its bond to Sn#2: a bend, or wag.", "shares_of_its_kinetic_energy": {"H#1": 0.99}, "moves_for_a_longest_of_1": {"H#1": "0.00 0.52 -0.85"}, "direction_of_H#1's_move": "31° from the c axis", "isotopes_in_r²SCAN": [{"change": "D in place of H at H#1", "wavenumber_cm⁻¹": 532, "shift_cm⁻¹": -216.3, "ratio_of_H's_to_D's": 1.407}], "by_method_with_64_sites_and_one_k_point_cm⁻¹": {"r²SCAN": 756, "HSE06": 767, "PBEsol": 699, "RPBE": 722}, "methods'_range_as_%_of_their_mean": 9.1}, {"r²SCAN_wavenumber_cm⁻¹": 657, "degeneracy": 1, "lies": "146% above the host's phonon bands", "motion": "H#1 moves across its bond to Sn#2: a bend, or wag.", "shares_of_its_kinetic_energy": {"H#1": 0.98}, "moves_for_a_longest_of_1": {"H#1": "-1.00 0.00 0.00"}, "direction_of_H#1's_move": "90° from the c axis", "isotopes_in_r²SCAN": [{"change": "D in place of H at H#1", "wavenumber_cm⁻¹": 469, "shift_cm⁻¹": -188.5, "ratio_of_H's_to_D's": 1.402}], "by_method_with_64_sites_and_one_k_point_cm⁻¹": {"r²SCAN": 674, "HSE06": 672, "PBEsol": 607, "RPBE": 631}, "methods'_range_as_%_of_their_mean": 10.2}], "light_atoms_in_r²SCAN": [{"atom": "H#1", "neighbours_Å": {"Sn#2": 1.829}, "principal_axes": [{"axis": "0.00 0.85 0.52", "force_constant_eV/Å²": 7.6, "own_wavenumber_cm⁻¹": 1432, "quartiles_cm⁻¹": [1440, 1440, 1440]}, {"axis": "0.00 0.52 -0.85", "force_constant_eV/Å²": 2.06, "own_wavenumber_cm⁻¹": 745, "quartiles_cm⁻¹": [750, 750, 750]}, {"axis": "1.00 0.00 0.00", "force_constant_eV/Å²": 1.58, "own_wavenumber_cm⁻¹": 653, "quartiles_cm⁻¹": [660, 660, 660]}], "harmonic_zero_point_energy_saved_by_D_meV": 51}], "bonds_by_method_with_64_sites_and_one_k_point_Å": {"H#1–Sn#2": {"r²SCAN": 1.815, "HSE06": 1.82, "PBEsol": 1.836, "RPBE": 1.833}}, "host_crystal": {"primitive_cell_Å": ["4.1530 0.0000 0.0000", "0.0000 4.1530 0.0000", "0.0000 0.0000 5.9224"], "supercell_matrices": {"64 sites": [[2, -2, 0], [2, 2, 0], [0, 0, 2]]}}, "run_times": ["r²SCAN relaxation, force constants and local modes, in VASP, in the small cell, on a 2×2×2 k-mesh (65 atoms): 4,155 s on 32 vCPUs (Intel Xeon).", "r²SCAN relaxation and displacements, in VASP, in the small cell (65 atoms): 1,118 s on 16 vCPUs (Intel Xeon).", "HSE06 relaxation and displacements, in VASP, in the small cell (65 atoms): 2,593 s on 32 vCPUs (AMD EPYC).", "PBEsol relaxation and displacements, in VASP, in the small cell (65 atoms): 861 s on 16 vCPUs (Intel Xeon).", "RPBE relaxation and displacements, in VASP, in the small cell (65 atoms): 595 s on 16 vCPUs (Intel Xeon).", "r²SCAN single point at another spin, in VASP, in the small cell (65 atoms): 166 s on 32 vCPUs (AMD EPYC)."]}